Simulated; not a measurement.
{"material": "Pnma NaMgF₃(010) on P6₃/mmc MoS₂(0001)", "family": "junctions of semiconductors and insulators", "design": {"substrate": "MoS2", "film": "NaMgF3", "fit": 1}, "method": "One abrupt interface between two stoichiometric slabs in vacuum, at 0 K, with the film strained to the substrate. Indices are on the axes of each space group's standard setting. Each crystal was relaxed beforehand in r²SCAN+rVV10 in VASP. The learned potential PET-MAD ranked its faces and endings, and with D3 chose the arrangement, and but for magnetic metals and some other magnets set the film's thinning and inner displacements and each slab's far face, which DFT holds as they are. r²SCAN+rVV10 in our DFT code (PAW, 480 eV, dipole correction) relaxed up to 6 Å on each side of the interface, and the same atoms of each slab alone, for up to three pairs of endings. The values are those of the pair with the highest work of separation less the cost of its two cuts, which is the potential's less what the bare slabs gain in DFT. Band edges are those of the unstrained bulk crystals in HSE06, plus any spin–orbit shift from r²SCAN in VASP, lined up by the atoms' potentials in each slab's middle, and followed to the interface along any field there.", "check_against_measurements": {"summary": "The valence offsets were compared with published measurements on 103 pairs, whatever face was measured, and the conduction offsets on 40, many of them derived from measured gaps. They were 0.91 and 0.93 eV off (root mean square). Half of the valence offsets were within 0.38 eV, but 19 missed by over 1 eV, and the worst by 3.9 eV. Sorted afterwards, those with a face that is said to be made neutral by a partly filled plane, or with a warning of a field, did no better than predicting no change, and those with a gap of over 6 eV were about 1.2 eV off. The work and the dipole are unchecked. About a fifth of the library was added after this comparison: most of its magnets, ordered alloys and semimetals, every crystal of over 24 atoms, and those with Pr, Nd or a noble gas.", "properties": {"valence offset": {"bar": "missed, with a mean error in a change of 0.92 eV, against a bar of 0.35 and 1.76 for predicting no change", "least_change_taken_as_resolved": "0.95 eV"}, "conduction offset": {"bar": "missed, with a mean error in a change of 0.70 eV, against a bar of 0.35 and 1.42 for predicting no change", "least_change_taken_as_resolved": "0.95 eV"}}}, "warnings": ["Nothing tests how far the two crystals would react in time, or whether this interface could be grown. Other faces, endings or oxygen contents can give very different values."], "substrate": {"formula": "MoS2", "space_group": "P6_3/mmc", "lattice_lengths_A": [3.175, 3.175, 12.402], "face": "(0001)", "cells_in_the_ending": 1, "outer_planes_before_relaxing": "S, Mo at 1.6 Å", "on_the_relaxed_bare_face": "each element's outermost atom lies at a depth of 0.0 Å for S and 1.6 Å for Mo", "hse06_gap_eV": 1.45, "r2scan_rvv10_gap_without_spin_orbit_coupling_eV": 1.01, "spin_orbit_coupling_included": true, "bare_ionisation_energy_eV": 5.73, "bare_electron_affinity_eV": 4.29}, "film": {"formula": "NaMgF3", "space_group": "Pnma", "lattice_lengths_A": [5.442, 7.553, 5.269], "face": "(010)", "cells_in_the_ending": 1, "outer_planes_before_relaxing": "F₂, Mg₂ at 0.4 Å, F₂ at 0.8 Å, Na₂F₂ at 2.3 Å", "on_the_relaxed_bare_face": "each element's outermost atom lies at a depth of 0.0 Å for F, 0.4 Å for Mg and 2.2 Å for Na", "note": "The lattice lengths are the unstrained crystal's, and the bare levels the strained film's.", "hse06_gap_eV": 9.61, "r2scan_rvv10_gap_without_spin_orbit_coupling_eV": 8.16, "spin_orbit_coupling_included": false, "bare_ionisation_energy_eV": 9.76, "bare_electron_affinity_eV": 0.15}, "fit": "3 cells of NaMgF₃(010) on 10 of MoS₂(0001), with [100] along [1-100], in 87.3 Å² and 270 atoms; the film is strained by +1.0% and +0.4% in the plane and −0.3% along its normal", "values": {"valence_offset_eV": -4.01, "conduction_offset_eV": 4.15, "work_of_separation_J_per_m2": 0.33, "shortest_distance_across_A": 2.93, "interface_dipole_eV": 0.02, "alignment": "straddling (type I), with the lower conduction edge in MoS₂ and the higher valence edge in MoS₂"}, "standard_errors": {"work_of_separation_J_per_m2": 0.03, "valence_offset_eV": 0.19, "conduction_offset_eV": 0.19, "interface_dipole_eV": 0.04, "shortest_distance_across_A": 0.06}, "definitions": {"valence_offset_eV": "The film's valence edge less the substrate's.", "conduction_offset_eV": "The film's conduction edge less the substrate's.", "work_of_separation_J_per_m2": "The energy to part the interface into two relaxed slabs, with the film still strained.", "shortest_distance_across_A": "The shortest distance between an atom of the substrate and one of the film.", "interface_dipole_eV": "How far joining raises the film's levels against the substrate's, from where a common vacuum level puts them.", "standard_errors": "Rough allowances for tied endings, a field in a slab, charge in r²SCAN's bands or a semimetal's gap on the k-mesh. They aren't statistical, and leave out the method's own error."}, "search": ["the learned potential PET-MAD, with D3's dispersion, relaxed 32 placings of 2 pairs of endings, and has a work of separation of 0.35 J/m² for this one", "MoS₂ ends, before relaxing and in one cell of its face, in S, Mo at 1.6 Å", "NaMgF₃ ends, before relaxing and in one cell of its face, in F₂, Mg₂ at 0.4 Å, F₂ at 0.8 Å, Na₂F₂ at 2.3 Å"], "other_endings": ["in the same DFT with NaMgF₃ ending in Na₂F₂, F₂ at 1.5 Å, Mg₂ at 1.9 Å, F₂ at 2.3 Å, which ranks 0.06 J/m² behind: valence offset −3.63 eV, conduction offset +4.53 eV, dipole −0.06 eV and work of separation 0.27 J/m², with a bare ionisation energy of 9.30 eV for NaMgF₃ and Na–S nearest across (its joined cell's furthest atom, of Na, moved 0.22 Å)", "another pair of endings ties with the first, in this ranking or in the potential's alone, so its values could have come first"], "bonding": "shortest distance across 2.93 Å (F–S, the film's atom first); contacts within 1.17 times their covalent radii and 0.7 Å of both atoms' shortest: none", "structure": {"cell_A": [[0.0, 5.499, 0.0], [-15.874, 0.0, 0.0], [0.0, 0.0, 56.0]], "symbols": "S Mo S S Mo S S Mo S S Mo S S Mo S S Mo S S Mo S S Mo S S Mo S S Mo S S Mo S S Mo S S Mo S S Mo S S Mo S S Mo S S Mo S S Mo S S Mo S S Mo S S Mo S S Mo S S Mo S S Mo S S Mo S S Mo S S Mo S S Mo S S Mo S S Mo S S Mo S S Mo S S Mo S S Mo S S Mo S S Mo S S Mo S S Mo S S Mo S S Mo S Na Na F F F F Mg Mg F F Na Na F F F F Mg Mg F F Na Na F F F F Mg Mg F F Na Na F F F F Mg Mg F F Na Na F F F F Mg Mg F F Na Na F F F F Mg Mg F F Na Na F F F F Mg Mg F F Na Na F F F F Mg Mg F F Na Na F F F F Mg Mg F F Na Na F F F F Mg Mg F F Na Na F F F F Mg Mg F F Na Na F F F F Mg Mg F F Na Na F F F F Mg Mg F F Na Na F F F F Mg Mg F F Na Na F F F F Mg Mg F F", "substrate_atoms": 120, "positions_from_the_learned_potential_A": [[-11.11, 0.92, 7.21], [-12.7, 1.83, 8.77], [-11.11, 0.92, 10.32], [-12.7, 1.83, 13.37], [-11.11, 0.92, 14.93], [-12.7, 1.83, 16.48], [-11.11, 0.92, 19.57], [-12.7, 1.83, 21.13], [-11.11, 0.92, 22.68], [-12.69, 1.84, 25.7], [-11.1, 0.92, 27.26], [-12.7, 1.84, 28.82], [-12.7, 3.67, 7.21], [-14.29, 4.58, 8.77], [-12.7, 3.67, 10.32], [-14.29, 4.58, 13.37], [-12.7, 3.67, 14.93], [-14.29, 4.58, 16.48], [-12.7, 3.67, 19.57], [-14.29, 4.58, 21.13], [-12.7, 3.67, 22.68], [-14.27, 4.58, 25.68], [-12.69, 3.67, 27.25], [-14.27, 4.59, 28.79], [-7.94, 0.92, 7.21], [-9.53, 1.83, 8.77], [-7.94, 0.92, 10.32], [-9.52, 1.83, 13.37], [-7.94, 0.92, 14.93], [-9.52, 1.83, 16.48], [-7.94, 0.92, 19.57], [-9.52, 1.83, 21.13], [-7.94, 0.92, 22.68], [-9.52, 1.84, 25.69], [-7.92, 0.92, 27.24], [-9.5, 1.84, 28.79], [-9.53, 3.67, 7.21], [-11.11, 4.58, 8.77], [-9.53, 3.67, 10.32], [-11.11, 4.58, 13.37], [-9.52, 3.67, 14.93], [-11.11, 4.58, 16.48], [-9.52, 3.67, 19.57], [-11.11, 4.58, 21.13], [-9.52, 3.67, 22.68], [-11.11, 4.59, 25.7], [-9.51, 3.67, 27.25], [-11.1, 4.59, 28.81], [-4.76, 0.92, 7.21], [-6.35, 1.83, 8.77], [-4.76, 0.92, 10.32], [-6.35, 1.83, 13.37], [-4.76, 0.92, 14.93], [-6.35, 1.83, 16.48], [-4.76, 0.92, 19.57], [-6.35, 1.83, 21.13], [-4.76, 0.92, 22.68], [-6.33, 1.83, 25.69], [-4.75, 0.93, 27.27], [-6.35, 1.85, 28.81], [-6.35, 3.67, 7.21], [-7.94, 4.58, 8.77], [-6.35, 3.67, 10.32], [-7.94, 4.58, 13.37], [-6.35, 3.67, 14.93], [-7.94, 4.58, 16.48], [-6.35, 3.67, 19.57], [-7.94, 4.58, 21.13], [-6.35, 3.67, 22.68], [-7.93, 4.58, 25.68], [-6.34, 3.67, 27.24], [-7.93, 4.59, 28.79], [-1.59, 0.92, 7.21], [-3.18, 1.83, 8.77], [-1.59, 0.92, 10.32], [-3.17, 1.83, 13.37], [-1.59, 0.92, 14.93], [-3.17, 1.83, 16.48], [-1.59, 0.92, 19.57], [-3.17, 1.83, 21.13], [-1.59, 0.92, 22.68], [-3.16, 1.84, 25.71], [-1.57, 0.92, 27.25], [-3.14, 1.84, 28.81], [-3.18, 3.67, 7.21], [-4.76, 4.58, 8.77], [-3.18, 3.67, 10.32], [-4.76, 4.58, 13.37], [-3.17, 3.67, 14.93], [-4.76, 4.58, 16.48], [-3.17, 3.67, 19.57], [-4.76, 4.58, 21.13], [-3.17, 3.67, 22.68], [-4.74, 4.59, 25.71], [-3.15, 3.67, 27.27], [-4.77, 4.59, 28.8], [-14.29, 0.92, 7.21], [-0.0, 1.83, 8.77], [-14.29, 0.92, 10.32], [-0.0, 1.83, 13.37], [-14.29, 0.92, 14.93], [-0.0, 1.83, 16.48], [-14.29, 0.92, 19.57], [-0.0, 1.83, 21.13], [-14.29, 0.92, 22.68], [-15.87, 1.83, 25.68], [-14.28, 0.92, 27.25], [-15.87, 1.83, 28.8], [-0.0, 3.67, 7.21], [-1.59, 4.58, 8.77], [-0.0, 3.67, 10.32], [-1.59, 4.58, 13.37], [-0.0, 3.67, 14.93], [-1.59, 4.58, 16.48], [-0.0, 3.67, 19.57], [-1.59, 4.58, 21.13], [-0.0, 3.67, 22.68], [-1.58, 4.59, 25.7], [-15.86, 3.66, 27.25], [-1.55, 4.6, 28.82], [-2.98, 4.96, 48.61], [-0.19, 2.21, 48.6], [-3.33, 1.68, 48.79], [-5.12, 4.43, 48.79], [-1.3, 0.77, 47.26], [-1.87, 3.52, 47.26], [-0.27, 4.63, 46.9], [-2.89, 1.88, 46.9], [-4.5, 2.98, 46.51], [-3.95, 0.23, 46.51], [-2.99, 4.31, 44.98], [-5.47, 1.56, 44.98], [-2.39, 2.04, 45.0], [-0.77, 4.79, 45.0], [-3.96, 0.24, 43.49], [-4.49, 2.99, 43.48], [-2.9, 1.87, 43.11], [-0.26, 4.62, 43.1], [-1.85, 3.5, 42.72], [-1.32, 0.75, 42.72], [-2.82, 4.92, 41.22], [-0.34, 2.17, 41.22], [-3.42, 1.69, 41.22], [-5.03, 4.44, 41.22], [-1.32, 0.75, 39.72], [-1.85, 3.5, 39.72], [-0.26, 4.62, 39.34], [-2.9, 1.87, 39.34], [-4.49, 2.99, 38.96], [-3.96, 0.24, 38.96], [-2.98, 4.32, 37.46], [-5.47, 1.57, 37.46], [-2.38, 2.05, 37.46], [-0.78, 4.79, 37.46], [-3.98, 0.26, 35.97], [-4.48, 3.01, 35.98], [-2.9, 1.87, 35.57], [-0.26, 4.62, 35.57], [-1.84, 3.5, 35.17], [-1.32, 0.75, 35.16], [-2.81, 4.87, 33.57], [-0.35, 2.12, 33.57], [-3.4, 1.71, 33.69], [-5.05, 4.45, 33.69], [-1.42, 0.65, 32.05], [-1.74, 3.39, 32.05], [-0.21, 4.63, 31.81], [-2.96, 1.86, 31.8], [-4.46, 3.01, 31.45], [-4.0, 0.27, 31.48], [-8.27, 4.96, 48.61], [-5.48, 2.21, 48.6], [-8.63, 1.68, 48.79], [-10.41, 4.43, 48.79], [-6.59, 0.77, 47.26], [-7.16, 3.52, 47.26], [-5.56, 4.63, 46.9], [-8.19, 1.88, 46.9], [-9.8, 2.98, 46.51], [-9.24, 0.23, 46.51], [-8.28, 4.31, 44.98], [-10.76, 1.56, 44.98], [-7.69, 2.04, 45.0], [-6.06, 4.79, 45.0], [-9.25, 0.24, 43.49], [-9.78, 2.99, 43.48], [-8.2, 1.87, 43.11], [-5.55, 4.62, 43.1], [-7.14, 3.5, 42.72], [-6.61, 0.75, 42.72], [-8.11, 4.92, 41.22], [-5.63, 2.17, 41.22], [-8.71, 1.69, 41.22], [-10.32, 4.44, 41.22], [-6.61, 0.75, 39.72], [-7.14, 3.5, 39.72], [-5.55, 4.62, 39.34], [-8.19, 1.87, 39.34], [-9.78, 2.99, 38.96], [-9.25, 0.24, 38.96], [-8.27, 4.32, 37.46], [-10.76, 1.57, 37.46], [-7.67, 2.05, 37.46], [-6.07, 4.79, 37.46], [-9.27, 0.26, 35.98], [-9.77, 3.01, 35.96], [-8.19, 1.86, 35.57], [-5.55, 4.61, 35.57], [-7.14, 3.49, 35.16], [-6.61, 0.74, 35.16], [-8.11, 4.85, 33.56], [-5.63, 2.11, 33.57], [-8.7, 1.69, 33.69], [-10.35, 4.48, 33.68], [-6.71, 0.63, 32.04], [-7.03, 3.38, 32.04], [-5.48, 4.6, 31.81], [-8.26, 1.86, 31.82], [-9.72, 3.06, 31.48], [-9.31, 0.29, 31.41], [-13.56, 4.96, 48.61], [-10.77, 2.21, 48.6], [-13.92, 1.68, 48.79], [-15.7, 4.43, 48.79], [-11.88, 0.77, 47.26], [-12.45, 3.52, 47.26], [-10.85, 4.63, 46.9], [-13.48, 1.88, 46.9], [-15.09, 2.98, 46.51], [-14.53, 0.23, 46.51], [-13.57, 4.31, 44.98], [-0.18, 1.56, 44.98], [-12.98, 2.04, 45.0], [-11.35, 4.79, 45.0], [-14.54, 0.24, 43.49], [-15.07, 2.99, 43.48], [-13.49, 1.87, 43.11], [-10.84, 4.62, 43.1], [-12.43, 3.5, 42.72], [-11.9, 0.75, 42.72], [-13.41, 4.92, 41.22], [-10.92, 2.17, 41.22], [-14.01, 1.69, 41.22], [-15.61, 4.44, 41.22], [-11.9, 0.75, 39.72], [-12.43, 3.5, 39.72], [-10.84, 4.62, 39.34], [-13.49, 1.87, 39.34], [-15.08, 2.99, 38.96], [-14.54, 0.24, 38.96], [-13.56, 4.32, 37.46], [-0.18, 1.57, 37.46], [-12.97, 2.05, 37.46], [-11.36, 4.79, 37.46], [-14.56, 0.26, 35.97], [-15.06, 3.01, 35.97], [-13.48, 1.87, 35.56], [-10.84, 4.62, 35.57], [-12.43, 3.51, 35.17], [-11.9, 0.76, 35.17], [-13.39, 4.88, 33.57], [-10.93, 2.14, 33.57], [-13.99, 1.72, 33.68], [-15.63, 4.46, 33.69], [-12.01, 0.66, 32.04], [-12.33, 3.41, 32.05], [-10.79, 4.63, 31.79], [-13.54, 1.89, 31.79], [-15.0, 3.09, 31.41], [-14.64, 0.35, 31.44]], "relaxed_positions_A": [[-11.11, 0.92, 7.21], [-12.7, 1.83, 8.77], [-11.11, 0.92, 10.32], [-12.7, 1.83, 13.37], [-11.11, 0.92, 14.93], [-12.7, 1.83, 16.48], [-11.11, 0.92, 19.57], [-12.7, 1.83, 21.13], [-11.11, 0.92, 22.68], [-12.69, 1.83, 25.75], [-11.11, 0.91, 27.31], [-12.71, 1.83, 28.86], [-12.7, 3.67, 7.21], [-14.29, 4.58, 8.77], [-12.7, 3.67, 10.32], [-14.29, 4.58, 13.37], [-12.7, 3.67, 14.93], [-14.29, 4.58, 16.48], [-12.7, 3.67, 19.57], [-14.29, 4.58, 21.13], [-12.7, 3.67, 22.68], [-14.28, 4.57, 25.74], [-12.7, 3.66, 27.3], [-14.28, 4.57, 28.84], [-7.94, 0.92, 7.21], [-9.53, 1.83, 8.77], [-7.94, 0.92, 10.32], [-9.52, 1.83, 13.37], [-7.94, 0.92, 14.93], [-9.52, 1.83, 16.48], [-7.94, 0.92, 19.57], [-9.52, 1.83, 21.13], [-7.94, 0.92, 22.68], [-9.52, 1.83, 25.74], [-7.93, 0.91, 27.29], [-9.51, 1.83, 28.84], [-9.53, 3.67, 7.21], [-11.11, 4.58, 8.77], [-9.53, 3.67, 10.32], [-11.11, 4.58, 13.37], [-9.52, 3.67, 14.93], [-11.11, 4.58, 16.48], [-9.52, 3.67, 19.57], [-11.11, 4.58, 21.13], [-9.52, 3.67, 22.68], [-11.11, 4.58, 25.75], [-9.51, 3.66, 27.3], [-11.1, 4.58, 28.86], [-4.76, 0.92, 7.21], [-6.35, 1.83, 8.77], [-4.76, 0.92, 10.32], [-6.35, 1.83, 13.37], [-4.76, 0.92, 14.93], [-6.35, 1.83, 16.48], [-4.76, 0.92, 19.57], [-6.35, 1.83, 21.13], [-4.76, 0.92, 22.68], [-6.34, 1.83, 25.74], [-4.76, 0.92, 27.31], [-6.35, 1.83, 28.86], [-6.35, 3.67, 7.21], [-7.94, 4.58, 8.77], [-6.35, 3.67, 10.32], [-7.94, 4.58, 13.37], [-6.35, 3.67, 14.93], [-7.94, 4.58, 16.48], [-6.35, 3.67, 19.57], [-7.94, 4.58, 21.13], [-6.35, 3.67, 22.68], [-7.93, 4.58, 25.74], [-6.35, 3.66, 27.29], [-7.93, 4.58, 28.85], [-1.59, 0.92, 7.21], [-3.18, 1.83, 8.77], [-1.59, 0.92, 10.32], [-3.17, 1.83, 13.37], [-1.59, 0.92, 14.93], [-3.17, 1.83, 16.48], [-1.59, 0.92, 19.57], [-3.17, 1.83, 21.13], [-1.59, 0.92, 22.68], [-3.17, 1.84, 25.76], [-1.58, 0.91, 27.3], [-3.15, 1.83, 28.86], [-3.18, 3.67, 7.21], [-4.76, 4.58, 8.77], [-3.18, 3.67, 10.32], [-4.76, 4.58, 13.37], [-3.17, 3.67, 14.93], [-4.76, 4.58, 16.48], [-3.17, 3.67, 19.57], [-4.76, 4.58, 21.13], [-3.17, 3.67, 22.68], [-4.75, 4.58, 25.75], [-3.17, 3.67, 27.32], [-4.78, 4.58, 28.85], [-14.29, 0.92, 7.21], [-0.0, 1.83, 8.77], [-14.29, 0.92, 10.32], [0.0, 1.83, 13.37], [-14.29, 0.92, 14.93], [0.0, 1.83, 16.48], [-14.29, 0.92, 19.57], [0.0, 1.83, 21.13], [-14.29, 0.92, 22.68], [-15.87, 1.82, 25.74], [-14.29, 0.91, 27.29], [-15.87, 1.82, 28.85], [-0.0, 3.67, 7.21], [-1.59, 4.58, 8.77], [-0.0, 3.67, 10.32], [-1.59, 4.58, 13.37], [0.0, 3.67, 14.93], [-1.59, 4.58, 16.48], [0.0, 3.67, 19.57], [-1.59, 4.58, 21.13], [0.0, 3.67, 22.68], [-1.59, 4.57, 25.75], [-15.86, 3.66, 27.29], [-1.56, 4.58, 28.87], [-2.98, 4.97, 48.63], [-0.19, 2.22, 48.63], [-3.34, 1.69, 48.82], [-5.12, 4.44, 48.82], [-1.3, 0.78, 47.29], [-1.87, 3.53, 47.29], [-0.27, 4.64, 46.93], [-2.9, 1.89, 46.93], [-4.51, 2.99, 46.54], [-3.95, 0.24, 46.54], [-2.99, 4.32, 45.01], [-5.47, 1.57, 45.01], [-2.4, 2.05, 45.03], [-0.77, 4.8, 45.03], [-3.96, 0.25, 43.52], [-4.49, 3.0, 43.51], [-2.9, 1.88, 43.13], [-0.26, 4.63, 43.13], [-1.85, 3.51, 42.75], [-1.32, 0.76, 42.75], [-2.82, 4.93, 41.25], [-0.34, 2.18, 41.25], [-3.42, 1.7, 41.25], [-5.03, 4.45, 41.25], [-1.32, 0.76, 39.75], [-1.85, 3.51, 39.75], [-0.26, 4.63, 39.37], [-2.9, 1.88, 39.37], [-4.49, 3.0, 38.99], [-3.96, 0.25, 38.98], [-2.98, 4.33, 37.49], [-5.47, 1.58, 37.49], [-2.38, 2.06, 37.49], [-0.78, 4.8, 37.49], [-3.97, 0.25, 35.98], [-4.48, 3.0, 35.99], [-2.9, 1.87, 35.6], [-0.26, 4.62, 35.6], [-1.84, 3.5, 35.18], [-1.32, 0.75, 35.18], [-2.81, 4.89, 33.62], [-0.35, 2.14, 33.61], [-3.41, 1.72, 33.71], [-5.04, 4.45, 33.72], [-1.42, 0.67, 32.07], [-1.75, 3.41, 32.07], [-0.2, 4.65, 31.84], [-2.97, 1.88, 31.84], [-4.46, 3.02, 31.44], [-4.0, 0.28, 31.48], [-8.27, 4.97, 48.63], [-5.48, 2.22, 48.63], [-8.63, 1.69, 48.82], [-10.41, 4.44, 48.82], [-6.59, 0.78, 47.29], [-7.16, 3.53, 47.29], [-5.56, 4.64, 46.93], [-8.19, 1.89, 46.93], [-9.8, 2.99, 46.54], [-9.24, 0.24, 46.54], [-8.28, 4.32, 45.01], [-10.76, 1.57, 45.01], [-7.69, 2.05, 45.03], [-6.06, 4.8, 45.03], [-9.25, 0.25, 43.52], [-9.78, 3.0, 43.51], [-8.2, 1.88, 43.13], [-5.55, 4.63, 43.13], [-7.14, 3.51, 42.75], [-6.61, 0.76, 42.75], [-8.12, 4.93, 41.25], [-5.63, 2.18, 41.25], [-8.72, 1.7, 41.25], [-10.32, 4.45, 41.25], [-6.61, 0.76, 39.75], [-7.14, 3.51, 39.75], [-5.55, 4.63, 39.37], [-8.2, 1.88, 39.37], [-9.79, 3.0, 38.99], [-9.25, 0.25, 38.98], [-8.27, 4.33, 37.49], [-10.76, 1.58, 37.49], [-7.68, 2.06, 37.49], [-6.07, 4.8, 37.49], [-9.26, 0.25, 36.0], [-9.77, 3.0, 35.98], [-8.19, 1.87, 35.6], [-5.55, 4.61, 35.6], [-7.13, 3.49, 35.18], [-6.61, 0.74, 35.18], [-8.1, 4.87, 33.61], [-5.64, 2.12, 33.61], [-8.71, 1.69, 33.72], [-10.34, 4.49, 33.71], [-6.71, 0.64, 32.07], [-7.04, 3.4, 32.07], [-5.48, 4.62, 31.85], [-8.26, 1.88, 31.85], [-9.72, 3.07, 31.49], [-9.3, 0.31, 31.41], [-13.56, 4.97, 48.63], [-10.77, 2.22, 48.63], [-13.92, 1.69, 48.82], [-15.71, 4.44, 48.82], [-11.88, 0.78, 47.29], [-12.45, 3.53, 47.29], [-10.85, 4.64, 46.93], [-13.48, 1.89, 46.93], [-15.09, 2.99, 46.54], [-14.53, 0.24, 46.54], [-13.57, 4.32, 45.01], [-0.18, 1.57, 45.01], [-12.98, 2.05, 45.03], [-11.35, 4.8, 45.03], [-14.54, 0.25, 43.52], [-15.08, 3.0, 43.51], [-13.49, 1.88, 43.13], [-10.84, 4.63, 43.13], [-12.43, 3.51, 42.75], [-11.9, 0.76, 42.75], [-13.41, 4.93, 41.25], [-10.92, 2.18, 41.25], [-14.01, 1.7, 41.25], [-15.61, 4.45, 41.25], [-11.9, 0.76, 39.75], [-12.43, 3.51, 39.75], [-10.84, 4.63, 39.37], [-13.49, 1.88, 39.37], [-15.08, 3.0, 38.99], [-14.55, 0.25, 38.98], [-13.57, 4.33, 37.49], [-0.18, 1.58, 37.49], [-12.97, 2.06, 37.49], [-11.36, 4.8, 37.49], [-14.55, 0.26, 35.98], [-15.07, 3.0, 35.99], [-13.48, 1.88, 35.6], [-10.84, 4.63, 35.6], [-12.43, 3.51, 35.18], [-11.9, 0.76, 35.18], [-13.39, 4.9, 33.61], [-10.94, 2.15, 33.61], [-13.99, 1.73, 33.7], [-15.62, 4.46, 33.71], [-12.0, 0.68, 32.06], [-12.33, 3.44, 32.06], [-10.78, 4.65, 31.83], [-13.54, 1.91, 31.83], [-15.0, 3.1, 31.42], [-14.63, 0.35, 31.45]], "largest_force_eV_per_A": 0.05}, "run_times": ["structure search with the learned potential PET-MAD and D3 (270 atoms): 319 s on 16 vCPUs (Intel Xeon).", "r²SCAN+rVV10 potentials and edges of a bulk crystal in our DFT code, 2 runs (6 to 20 atoms): 5 s each on 16 vCPUs (AMD EPYC, Intel Xeon).", "HSE06 band edges of a bulk crystal in our DFT code, 2 runs (6 to 20 atoms): 6 to 13 s each on 16 vCPUs (AMD EPYC).", "r²SCAN+rVV10 relaxation of a slab in our DFT code, 5 runs (120 to 270 atoms): 93 to 1,340 s each on 16 vCPUs (AMD EPYC, Intel Xeon).", "r²SCAN+rVV10 single point of a slab in our DFT code, 5 runs (120 to 270 atoms): 91 to 588 s each on 16 vCPUs (Intel Xeon)."]}